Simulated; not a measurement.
{"material": "P-3m1 Zr₅Te₆(10-11) on Fm-3m CaSe(100)", "family": "metals on semiconductors and insulators", "design": {"substrate": "CaSe", "film": "Zr5Te6", "fit": 1}, "method": "One abrupt interface between two stoichiometric slabs in vacuum, at 0 K, with the film strained to the substrate. Indices are on the axes of each space group's standard setting. Each crystal was relaxed beforehand in r²SCAN+rVV10 in VASP. The learned potential PET-MAD ranked its faces and endings, and with D3 chose the arrangement, and but for magnetic metals and some other magnets set the film's thinning and inner displacements and each slab's far face, which DFT holds as they are. r²SCAN+rVV10 in our DFT code (PAW, 480 eV, dipole correction) relaxed up to 6 Å on each side of the interface, and the same atoms of each slab alone, for up to three pairs of endings. The values are those of the pair with the highest work of separation less the cost of its two cuts, which is the potential's less what the bare slabs gain in DFT. Band edges are those of the unstrained bulk crystals in HSE06, plus any spin–orbit shift from r²SCAN in VASP, lined up by the atoms' potentials in each slab's middle, and followed to the interface along any field there.", "check_against_measurements": {"summary": "The barriers were compared with published measurements on 249 pairs, whatever face was measured and with a pair's two barriers related by its measured gap, and were 0.45 eV off for electrons and 0.53 for holes (root mean square), with the largest misses on wide gaps. Their differences between two substrates under one metal beat predicting none, though for electrons only narrowly without the gaps of over 5 eV, but those between two metals on one substrate didn't: they were 0.44 eV off against 0.38, though 70% of those measured at 0.2 eV or more had the right sign. The works were compared with those of 62 pairs, mostly from liquid drops on ceramics or glass and then raised by 28% (the median by which the solid metals' calculated surface energies exceed their liquids' measured surface tensions), and were 0.76 J/m² too high on average, most of all on nitrides, SiC and diamond, and their differences were worse than predicting none (1.04 against 0.54 J/m²). The dipole is unchecked. Where two metals' barriers were calculated to differ by 0.65 eV or more, the measured difference was typically a third of that, so a ranking of metals is the calculation's, and may not hold in real contacts. The 25 electron barriers that were calculated at 0.6 eV or less, with 1.5 eV or more for holes, were 0.5 eV too low on average. About a fifth of the library was added after this comparison: most of its magnets, ordered alloys and semimetals, every crystal of over 24 atoms, and those with Pr, Nd or a noble gas. Eleven electron barriers with those metals, seven of them Cr's, were then 0.77 eV off, or 0.43 without Cr on BN, which was 2.2 eV too low. Three more were stopped unfinished.", "properties": {"electron barrier": {"bar": "missed, with an error in a change of substrate of 0.63 eV, against a bar of 0.40 and 1.31 for predicting no change", "least_change_taken_as_resolved": "0.65 eV"}, "hole barrier": {"bar": "missed, with an error in a change of substrate of 0.80 eV, against a bar of 0.40 and 1.71 for predicting no change", "least_change_taken_as_resolved": "0.8 eV"}}, "failed": {"a barrier's change between two metals on one substrate": "an error of 0.44 eV, against a bar of 0.40 and 0.38 for predicting no change", "work of separation": "an error in a change of 1.04 J/m², against a bar of 0.45 and 0.54 for predicting no change"}}, "known_limit": "Against measurements of liquid metals on crystals with a gap, this method's works of separation did worse than predicting no change. They are those of ideal, clean faces, and can be many times the measured ones, above all on diamond, SiC and nitrides. Our DFT code often warns that a k-mesh, which is shifted off Γ, lacks the crystal's symmetry. For 107 bulk crystals with that warning, the HSE06 gaps were within 0.1 eV of VASP's. Its effect on the slabs is untested.", "warnings": ["Only those faces of Zr₅Te₆ that have small cells were tried, so it may have one of lower energy.", "Nothing tests how far the two crystals would react in time, or whether this interface could be grown. Other faces, endings or oxygen contents can give very different values."], "substrate": {"formula": "CaSe", "space_group": "Fm-3m", "lattice_lengths_A": [5.92, 5.92, 5.92], "face": "(100)", "cells_in_the_ending": 1, "outer_planes_before_relaxing": "CaSe, CaSe at 3.0 Å", "on_the_relaxed_bare_face": "each element's outermost atom lies at a depth of 0.0 Å for Se and 0.1 Å for Ca", "hse06_gap_eV": 2.85, "r2scan_rvv10_gap_without_spin_orbit_coupling_eV": 2.46, "spin_orbit_coupling_included": true, "bare_ionisation_energy_eV": 5.03, "bare_electron_affinity_eV": 2.19}, "film": {"formula": "Zr5Te6", "space_group": "P-3m1", "lattice_lengths_A": [11.77, 11.77, 7.124], "face": "(10-11)", "cells_in_the_ending": 1, "outer_planes_before_relaxing": "ZrTe₂, Te at 0.4 Å, Zr₂ at 1.4 Å, Te₅ at 1.9 Å (the cut goes through a plane of Zr₂Te₄, and leaves it partly filled, with ZrTe₂)", "on_the_relaxed_bare_face": "each element's outermost atom lies at a depth of 0.0 Å for Te and 0.8 Å for Zr", "note": "The lattice lengths are the unstrained crystal's, and the bare levels the strained film's.", "bare_work_function_eV": 4.15}, "fit": "1 cell of Zr₅Te₆(10-11) on 8 of CaSe(100), with [1-210] along [010], in 140.2 Å² and 178 atoms; the film is strained by +0.6% and −4.8% in the plane and +0.8% along its normal", "values": {"electron_barrier_eV": 1.37, "hole_barrier_eV": 1.48, "work_of_separation_J_per_m2": 0.36, "shortest_distance_across_A": 2.74, "interface_dipole_eV": 0.59}, "standard_errors": {}, "definitions": {"electron_barrier_eV": "The substrate's conduction edge less the Fermi level.", "hole_barrier_eV": "The Fermi level less the substrate's valence edge.", "work_of_separation_J_per_m2": "The energy to part the interface into two relaxed slabs, with the film still strained.", "shortest_distance_across_A": "The shortest distance between an atom of the substrate and one of the film.", "interface_dipole_eV": "How far joining raises the film's levels against the substrate's, from where a common vacuum level puts them."}, "search": ["the learned potential PET-MAD, with D3's dispersion, relaxed 32 placings, and has a work of separation of 0.37 J/m² for this one", "CaSe ends, before relaxing and in one cell of its face, in CaSe, CaSe at 3.0 Å", "Zr₅Te₆ ends, before relaxing and in one cell of its face, in ZrTe₂, Te at 0.4 Å, Zr₂ at 1.4 Å, Te₅ at 1.9 Å (the cut goes through a plane of Zr₂Te₄, and leaves it partly filled, with ZrTe₂)"], "other_endings": [], "bonding": "shortest distance across 2.74 Å (Zr–Se, the film's atom first); contacts within 1.17 times their covalent radii and 0.7 Å of both atoms' shortest: Zr–Se 0.7 per nm² at 2.74 Å, Te–Ca 2.1 per nm² at 3.03–3.29 Å", "structure": {"cell_A": [[-8.373, 8.373, 0.0], [-4.186, -12.559, 0.0], [0.0, 0.0, 46.08]], "symbols": "Ca Se Ca Se Ca Se Ca Se Ca Se Ca Se Ca Se Ca Se Ca Se Ca Se Ca Se Ca Se Ca Se Ca Se Ca Se Ca Se Ca Se Ca Se Ca Se Ca Se Ca Se Ca Se Ca Se Ca Se Ca Se Ca Se Ca Se Ca Se Ca Se Ca Se Ca Se Ca Se Ca Se Ca Se Ca Se Ca Se Ca Se Ca Se Ca Se Ca Se Ca Se Ca Se Ca Se Ca Se Ca Se Ca Se Ca Se Ca Se Ca Se Ca Se Ca Se Ca Se Ca Se Ca Se Ca Se Ca Se Te Te Zr Te Zr Zr Te Te Te Te Te Zr Zr Zr Te Zr Zr Zr Te Zr Zr Zr Te Te Te Te Te Zr Zr Te Te Te Zr Zr Te Te Te Zr Zr Te Te Te Te Te Zr Zr Zr Te Zr Zr Zr Te Zr Zr Zr Te Te Te Te Te Zr Zr Te Zr Te Te", "substrate_atoms": 112, "positions_from_the_learned_potential_A": [[-8.37, -4.19, 6.75], [-6.28, -2.09, 6.63], [-6.28, -2.09, 9.6], [-8.37, -4.19, 9.64], [-8.37, -4.19, 12.58], [-6.28, -2.09, 12.58], [-6.28, -2.09, 15.54], [-8.37, -4.19, 15.54], [-8.37, -4.19, 18.5], [-6.28, -2.09, 18.5], [-6.27, -2.08, 21.47], [-8.38, -4.2, 21.43], [-8.3, -4.12, 24.29], [-6.24, -2.06, 24.46], [-8.37, -0.0, 6.75], [-6.28, 2.09, 6.63], [-6.28, 2.09, 9.6], [-8.37, -0.0, 9.64], [-8.37, 0.0, 12.58], [-6.28, 2.09, 12.58], [-6.28, 2.09, 15.54], [-8.37, 0.0, 15.54], [-8.37, 0.0, 18.5], [-6.28, 2.09, 18.5], [-6.28, 2.08, 21.5], [-8.37, -0.0, 21.47], [-8.38, -0.01, 24.4], [-6.26, 2.09, 24.51], [-8.37, 4.19, 6.75], [-6.28, 6.28, 6.63], [-10.47, -6.28, 9.6], [-8.37, 4.19, 9.64], [-8.37, 4.19, 12.58], [-6.28, 6.28, 12.58], [-6.28, 6.28, 15.54], [-8.37, 4.19, 15.54], [-8.37, 4.19, 18.5], [-6.28, 6.28, 18.5], [-6.29, 6.28, 21.43], [-8.34, 4.19, 21.46], [-8.42, 4.12, 24.39], [-10.46, -6.25, 24.68], [-4.19, -8.37, 6.75], [-10.47, 2.09, 6.63], [-10.47, 2.09, 9.6], [-4.19, -8.37, 9.64], [-4.19, -8.37, 12.58], [-2.09, -6.28, 12.58], [-2.09, -6.28, 15.54], [-4.19, -8.37, 15.54], [-4.19, -8.37, 18.5], [-2.09, -6.28, 18.5], [-10.46, 2.09, 21.48], [-4.19, -8.37, 21.43], [-4.18, -8.37, 24.33], [-2.11, -6.3, 24.45], [-4.19, -4.19, 6.75], [-2.09, -2.09, 6.63], [-2.09, -2.09, 9.6], [-4.19, -4.19, 9.64], [-4.19, -4.19, 12.58], [-2.09, -2.09, 12.58], [-2.09, -2.09, 15.54], [-4.19, -4.19, 15.54], [-4.19, -4.19, 18.5], [-2.09, -2.09, 18.5], [-2.1, -2.11, 21.42], [-4.2, -4.2, 21.43], [-4.19, -4.2, 24.32], [-2.07, -2.14, 24.25], [-4.19, -0.0, 6.75], [-2.09, 2.09, 6.63], [-6.28, -10.47, 9.6], [-4.19, -0.0, 9.64], [-4.19, 0.0, 12.58], [-2.09, 2.09, 12.58], [-2.09, 2.09, 15.54], [-4.19, 0.0, 15.54], [-4.19, 0.0, 18.5], [-2.09, 2.09, 18.5], [-6.28, -10.46, 21.45], [-4.18, 0.01, 21.43], [-4.16, -0.01, 24.34], [-6.27, -10.44, 24.41], [-4.19, 4.19, 6.75], [-6.28, -6.28, 6.63], [-6.28, -6.28, 9.6], [-4.19, 4.19, 9.64], [-4.19, 4.19, 12.58], [-6.28, -6.28, 12.58], [-6.28, -6.28, 15.54], [-4.19, 4.19, 15.54], [-4.19, 4.19, 18.5], [-6.28, -6.28, 18.5], [-6.28, -6.29, 21.48], [-4.21, 4.21, 21.48], [-4.13, 4.13, 24.38], [-6.28, -6.3, 24.47], [-8.37, 8.37, 6.75], [-10.47, -2.09, 6.63], [-10.47, -2.09, 9.6], [-0.0, -0.0, 9.64], [0.0, 0.0, 12.58], [-10.47, -2.09, 12.58], [-10.47, -2.09, 15.54], [0.0, 0.0, 15.54], [0.0, 0.0, 18.5], [-10.47, -2.09, 18.5], [-10.47, -2.08, 21.48], [-12.54, -4.2, 21.45], [-0.1, 0.06, 24.32], [-10.5, -2.1, 24.41], [-11.31, -3.22, 39.45], [-4.36, -2.44, 39.19], [-9.35, -1.36, 38.71], [-7.27, 0.48, 39.1], [-4.78, 0.03, 37.82], [-2.02, -2.55, 37.67], [-4.73, 3.03, 37.6], [-7.46, 5.78, 37.5], [-1.92, 0.33, 37.47], [-7.64, -3.07, 37.36], [-5.04, -5.73, 37.38], [-3.99, -10.44, 36.89], [-6.86, -7.86, 36.72], [-10.16, -4.38, 37.0], [-10.61, 0.22, 36.89], [-5.0, -2.93, 36.12], [-7.67, -0.4, 36.21], [-2.58, -5.36, 36.07], [-8.06, 2.51, 35.64], [-3.18, 2.0, 35.33], [-8.57, 7.47, 35.34], [-5.99, 4.4, 35.21], [-2.34, -2.79, 34.93], [-5.08, -0.18, 35.05], [-8.3, -6.01, 35.2], [-5.16, -8.81, 34.68], [-10.91, -2.98, 34.64], [-5.46, -5.83, 34.47], [-7.98, -3.27, 34.46], [-8.5, -0.66, 33.38], [-2.81, -6.33, 33.38], [-1.84, 0.33, 33.23], [-6.68, 1.54, 33.19], [-8.99, 3.86, 33.21], [-5.46, -3.3, 33.18], [-7.17, 6.07, 33.07], [-4.46, 3.35, 33.02], [-6.08, -9.74, 31.87], [-11.89, -3.89, 31.88], [-6.39, -6.75, 31.83], [-8.93, -4.16, 31.75], [-3.31, -9.44, 31.16], [-4.94, -0.14, 31.43], [-2.21, -2.82, 31.36], [-9.6, 0.89, 31.19], [-4.24, -4.96, 31.07], [-7.14, -1.96, 31.09], [-7.62, 2.89, 30.78], [-2.25, -0.06, 30.29], [-4.71, 2.42, 30.3], [-7.96, 5.8, 30.2], [-9.22, -7.4, 29.3], [-4.9, -7.57, 29.6], [-9.76, -2.53, 29.57], [-7.37, -5.17, 29.62], [-12.13, -4.13, 28.95], [-6.44, -9.89, 28.93], [-5.42, -3.27, 28.93], [-2.66, -6.06, 28.84], [-8.17, -0.29, 28.82], [-2.59, -3.04, 28.64], [-5.26, -0.4, 28.68], [-8.46, 4.72, 27.51], [-10.51, -5.92, 27.38], [-2.83, -0.56, 27.3], [-8.6, -3.83, 27.31]], "relaxed_positions_A": [[-8.37, -4.19, 6.75], [-6.28, -2.09, 6.63], [-6.28, -2.09, 9.6], [-8.37, -4.19, 9.64], [-8.37, -4.19, 12.58], [-6.28, -2.09, 12.58], [-6.28, -2.09, 15.54], [-8.37, -4.19, 15.54], [-8.37, -4.19, 18.5], [-6.28, -2.09, 18.5], [-6.26, -2.08, 21.47], [-8.38, -4.2, 21.42], [-8.3, -4.13, 24.28], [-6.23, -2.06, 24.46], [-8.37, -0.0, 6.75], [-6.28, 2.09, 6.63], [-6.28, 2.09, 9.6], [-8.37, -0.0, 9.64], [-8.37, 0.0, 12.58], [-6.28, 2.09, 12.58], [-6.28, 2.09, 15.54], [-8.37, 0.0, 15.54], [-8.37, 0.0, 18.5], [-6.28, 2.09, 18.5], [-6.27, 2.08, 21.5], [-8.36, -0.0, 21.47], [-8.37, -0.01, 24.4], [-6.25, 2.09, 24.5], [-8.37, 4.19, 6.75], [-6.28, 6.28, 6.63], [-10.47, -6.28, 9.6], [-8.37, 4.19, 9.64], [-8.37, 4.19, 12.58], [-6.28, 6.28, 12.58], [-6.28, 6.28, 15.54], [-8.37, 4.19, 15.54], [-8.37, 4.19, 18.5], [-6.28, 6.28, 18.5], [-6.28, 6.28, 21.44], [-8.34, 4.18, 21.46], [-8.4, 4.12, 24.39], [-10.43, -6.26, 24.69], [-4.19, -8.37, 6.75], [-10.47, 2.09, 6.63], [-10.47, 2.09, 9.6], [-4.19, -8.37, 9.64], [-4.19, -8.37, 12.58], [-2.09, -6.28, 12.58], [-2.09, -6.28, 15.54], [-4.19, -8.37, 15.54], [-4.19, -8.37, 18.5], [-2.09, -6.28, 18.5], [-10.45, 2.09, 21.48], [-4.18, -8.37, 21.42], [-4.17, -8.37, 24.31], [-2.1, -6.3, 24.44], [-4.19, -4.19, 6.75], [-2.09, -2.09, 6.63], [-2.09, -2.09, 9.6], [-4.19, -4.19, 9.64], [-4.19, -4.19, 12.58], [-2.09, -2.09, 12.58], [-2.09, -2.09, 15.54], [-4.19, -4.19, 15.54], [-4.19, -4.19, 18.5], [-2.09, -2.09, 18.5], [-2.09, -2.11, 21.42], [-4.2, -4.2, 21.42], [-4.18, -4.2, 24.32], [-2.08, -2.15, 24.25], [-4.19, -0.0, 6.75], [-2.09, 2.09, 6.63], [-6.28, -10.47, 9.6], [-4.19, -0.0, 9.64], [-4.19, 0.0, 12.58], [-2.09, 2.09, 12.58], [-2.09, 2.09, 15.54], [-4.19, 0.0, 15.54], [-4.19, 0.0, 18.5], [-2.09, 2.09, 18.5], [-6.27, -10.46, 21.45], [-4.17, 0.01, 21.42], [-4.14, -0.01, 24.35], [-6.26, -10.43, 24.39], [-4.19, 4.19, 6.75], [-6.28, -6.28, 6.63], [-6.28, -6.28, 9.6], [-4.19, 4.19, 9.64], [-4.19, 4.19, 12.58], [-6.28, -6.28, 12.58], [-6.28, -6.28, 15.54], [-4.19, 4.19, 15.54], [-4.19, 4.19, 18.5], [-6.28, -6.28, 18.5], [-6.27, -6.29, 21.47], [-4.2, 4.21, 21.48], [-4.12, 4.13, 24.38], [-6.27, -6.29, 24.46], [-8.37, 8.37, 6.75], [-10.47, -2.09, 6.63], [-10.47, -2.09, 9.6], [-0.0, -0.0, 9.64], [0.0, 0.0, 12.58], [-10.47, -2.09, 12.58], [-10.47, -2.09, 15.54], [0.0, 0.0, 15.54], [0.0, 0.0, 18.5], [-10.47, -2.09, 18.5], [-10.47, -2.08, 21.47], [-12.54, -4.2, 21.46], [-0.09, 0.04, 24.37], [-10.5, -2.1, 24.41], [-11.32, -3.2, 39.47], [-4.37, -2.41, 39.22], [-9.36, -1.33, 38.73], [-7.28, 0.51, 39.12], [-4.79, 0.05, 37.84], [-2.03, -2.53, 37.69], [-4.74, 3.05, 37.62], [-7.47, 5.81, 37.52], [-1.93, 0.35, 37.49], [-7.64, -3.05, 37.38], [-5.05, -5.71, 37.4], [-4.0, -10.42, 36.91], [-6.86, -7.84, 36.74], [-10.17, -4.35, 37.02], [-10.62, 0.25, 36.91], [-5.01, -2.91, 36.14], [-7.68, -0.38, 36.23], [-2.59, -5.34, 36.09], [-8.06, 2.53, 35.66], [-3.18, 2.02, 35.35], [-8.57, 7.5, 35.36], [-6.0, 4.42, 35.23], [-2.35, -2.77, 34.95], [-5.08, -0.16, 35.07], [-8.31, -5.98, 35.22], [-5.17, -8.78, 34.7], [-10.92, -2.95, 34.67], [-5.47, -5.8, 34.5], [-7.99, -3.25, 34.48], [-8.51, -0.64, 33.4], [-2.82, -6.31, 33.4], [-1.85, 0.36, 33.25], [-6.69, 1.56, 33.21], [-8.99, 3.88, 33.23], [-5.46, -3.28, 33.2], [-7.2, 6.08, 33.08], [-4.46, 3.35, 33.04], [-6.03, -9.74, 31.89], [-11.93, -3.85, 31.92], [-6.4, -6.77, 31.83], [-8.98, -4.16, 31.81], [-3.26, -9.48, 31.21], [-4.97, -0.19, 31.49], [-2.29, -2.8, 31.4], [-9.69, 0.93, 31.18], [-4.26, -4.98, 31.11], [-7.17, -2.04, 31.08], [-7.64, 2.9, 30.8], [-2.29, -0.05, 30.3], [-4.72, 2.36, 30.33], [-8.09, 5.81, 30.23], [-9.33, -7.41, 29.4], [-4.76, -7.63, 29.7], [-9.77, -2.6, 29.55], [-7.48, -5.17, 29.65], [-12.18, -4.14, 28.98], [-6.46, -9.84, 28.97], [-5.46, -3.32, 28.99], [-2.64, -5.98, 28.84], [-8.17, -0.31, 28.88], [-2.66, -2.99, 28.66], [-5.25, -0.49, 28.74], [-8.53, 4.86, 27.47], [-10.52, -5.91, 27.4], [-2.84, -0.5, 27.33], [-8.59, -3.87, 27.28]], "largest_force_eV_per_A": 0.048}, "run_times": ["structure search with the learned potential PET-MAD and D3 (178 atoms): 224 s on 16 vCPUs (AMD EPYC).", "r²SCAN+rVV10 potentials and edges of a bulk crystal in our DFT code (2 atoms): 9 s on 16 vCPUs (AMD EPYC).", "HSE06 band edges of a bulk crystal in our DFT code (2 atoms): 5 s on 16 vCPUs (AMD EPYC).", "r²SCAN+rVV10 relaxation of a slab in our DFT code, 3 runs (66 to 178 atoms): 116 to 1,093 s each on 16 vCPUs (Intel Xeon).", "r²SCAN+rVV10 single point of a slab in our DFT code (178 atoms): 395 s on 60 vCPUs (AMD EPYC).", "r²SCAN+rVV10 single point of a slab in our DFT code, 2 runs (66 to 112 atoms): 226 to 375 s each on 16 vCPUs (Intel Xeon)."]}